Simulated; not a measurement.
{"reaction": "AlH(CH3)2 + Cl → AlH(CH2)(CH3) + HCl", "what": "Abstraction in the gas: Cl takes H from C.", "about": "One reaction of two uncharged molecules in the gas. The first is a precursor for atomic layer or chemical vapour deposition, a fragment of one or the product of its earlier exchanges, and the other a co-reactant, etchant, by-product or radical that it may meet. Such reactions run where doses overlap, and are only analogues of those on a surface. The reaction was listed by rule, so the same pair may react faster in another way, and its molecules may never have been made. Each is taken as a monomer, though some, such as BH3 and many of Al's, dimerise. Formulas show which atoms are joined, and no multiple bonds.", "method": {"program": "PySCF 2.15.1, in Gaussian basis sets with density fitting. Elements beyond Kr have scalar-relativistic core potentials, and lighter ones no relativity.", "search": "The learned potential OrbMol-v2 searched each molecule's shapes, conformers and spins. It sought the path from random guesses with the bonds half made, and by drawing the free molecules together, and followed each saddle down on both sides. Isomers of one complex are taken to interconvert freely.", "structures": "The lowest few forms of each molecule and the lowest path's saddles were relaxed in ωB97X-D3(BJ), in def2-TZVP with def2-SVP on C and H. So were that path's intermediates, and the reactants' complex and the deepest one where the potential binds them by over 34 kJ/mol, in one whole spin. That functional also gave the harmonic vibrations (by finite differences), the dipoles, the Mayer bond orders and the Hirshfeld charges, whose free atoms are spherical, spin-restricted Hartree–Fock ones.", "energies": "Single points on those structures in def2-TZVPD, with no counterpoise correction. ωB97M-V is the main method, and each molecule has the spin that is lowest in it. Open shells are unrestricted, and so is a singlet saddle, pair's complex or molecule with a partly filled d shell, where ωB97X-D3(BJ) finds that lower. Those states were tested for stability only in that functional, from which the others start. The d⁰ molecules of Cr, Ru and Os were tested too, unless a doubt says otherwise, but are taken as open shells only where all four functionals prefer that by 8 kJ/mol or more, since exact exchange favours it. Other singlet molecules are restricted and untested. r²SCAN has no exact exchange, and usually puts barriers too low. Spin–orbit coupling is left out, but for the levels of free O, OH and halogen atoms, which are from separate first-order PBE0 runs in our DFT code.", "CCSD(T)": "On restricted Hartree–Fock orbitals with a frozen core, in def2-TZVPP, plus MP2's change on going to def2-QZVPP. It isn't extrapolated to a complete basis. Transition metals' outer s and p shells, and the d shells of Ga to Br and In to I, are correlated in these valence bases with no counterpoise correction, which overbinds their saddles and complexes (by up to 26 kJ/mol, or 39%, in a few tests in MP2).", "thermal_terms": "Ideal gases at 1 bar, of rigid rotors with unscaled harmonic vibrations, each in one conformer. The entropy of modes under about 100 cm⁻¹ is damped by Grimme's formula. All the methods share these terms.", "rates": "Transition-state theory from the free reactants over each saddle, with Eckart's tunnelling. That is in series with their meeting, as hard spheres 5 Å across, and with the products' parting, by detailed balance with such a meeting (or for a single product, with its falling apart at kT/h). They're forward rates, in the limit of high pressure, with any complex in a steady state. An error of 10 kJ/mol changes one eightfold at 300 °C. The shared entropies' error can be tenfold too, and isn't in the spread."}, "known_errors": ["Against measurements on small molecules, ωB97M-V missed three of our five marks. Its reaction enthalpies are off by 7 kJ/mol on average (8%) in 27 cases with no transition metal, which passed, and by 20 (24%) in 14 with one, which missed. Its 16 rates of abstraction are off threefold on average, which passed. Its 12 other rates are off twentyfold, and their changes between like cases by 106%, which missed. The worst are its only two of transition metals: Ti(NMe2)4 with NH3 is ten million times too slow, for no known reason, and Fe(CO)4 with H2, which changes spin, 20,000 times too fast. Its 20 activation energies are off by 7 kJ/mol (42%), which missed. In that order CCSD(T), which lacks that Ti case, is off by 6%, 16%, elevenfold, eightfold and 21%. Four more cases have no calculated rate. Nearly all the rates are of silanes and germanes, and none is of Mo, W, Ru, Rh or Ir, nor of an exchange between centres, a silylation, an addition to an oxo or a transfer of O.", "In 47 random cases with a rate, most of them small, a separate search from other random starts gave one over ten times higher in 1 (2%), by 300,000 times, and over ten times lower in 2.", "DFT refines only the potential's lowest saddle for a stage, unless that fails. "], "molecules": {"AlH(CH3)2": {"spin": "singlet", "reacting_bonds": ["C–H 1.11 Å, order 0.93"], "charges_e": ["Al +0.55", "C -0.32"], "dipole_D": 0.75, "symmetry_number": 2}, "Cl": {"spin": "doublet", "dipole_D": 0.0, "symmetry_number": 1}, "AlH(CH2)(CH3)": {"spin": "doublet", "charges_e": ["Al +0.52"], "dipole_D": 0.84, "symmetry_number": 1}, "HCl": {"spin": "singlet", "reacting_bonds": ["Cl–H 1.28 Å, order 0.99"], "charges_e": ["Cl -0.13"], "dipole_D": 1.26, "symmetry_number": 1}}, "reaction_enthalpy_at_298_K_kJ_mol": {"ωB97M-V": -20.8, "PW6B95-D3(BJ)": -19.9, "PBE0-D3(BJ)": -23.8, "r²SCAN-D4": -34.1, "CCSD(T)": -19.9, "range": "14.2 kJ/mol, 60% of their mean size", "signs": "agree"}, "of_which_zero_point_kJ_mol": -14.2, "reaction_entropy_at_298_K_J_mol_K": 18.5, "ωB97M-V_reaction_free_energy_at_1_bar_kJ_mol": {"100 °C": -28.1, "200 °C": -30.6, "300 °C": -33.2, "400 °C": -35.9}, "paths": [{"whole_spin": "doublet", "tries": 312, "path": "The lowest found. A lower one may exist.", "stages": [{"saddle_between": "the reactants' complex and the products' complex, by descents in DFT", "imaginary_mode_cm-1": "151i", "enthalpy_over_the_free_reactants_at_298_K_kJ_mol": {"ωB97M-V": -39.3, "PW6B95-D3(BJ)": -42.6, "PBE0-D3(BJ)": -52.2, "r²SCAN-D4": -65.6, "CCSD(T)": -34.5, "range": "31.1 kJ/mol, 66% of their mean size", "signs": "agree"}, "of_which_zero_point_kJ_mol": -11.1, "entropy_at_298_K_J_mol_K": -118.0, "parting": ["C–H 1.83 Å, order 0.17"], "forming": ["Cl–H 1.35 Å, order 0.78"], "other_bonds_between_the_two": ["Al–Cl 2.65 Å, order 0.32"], "charge_on_the_first_reactants_atoms_e": 0.03, "spin_on_them": 0.89, "structure_Å": "Al 0.00 0.00 0.00; C 1.89 -0.03 0.59; H 2.53 -0.93 0.55; H 2.37 0.79 1.14; H 1.86 0.56 -1.14; C -1.09 1.54 0.50; H -1.55 1.39 1.50; H -0.49 2.46 0.55; H -1.91 1.70 -0.21; H -0.60 -1.38 -0.50; Cl 1.13 0.87 -2.23"}], "lowest_complexes_found": [{"what": "the reactants' complex", "enthalpy_over_the_free_reactants_at_298_K_kJ_mol": {"ωB97M-V": -191.1, "PW6B95-D3(BJ)": -198.3, "PBE0-D3(BJ)": -200.6, "r²SCAN-D4": -218.1, "range": "27.0 kJ/mol, 13% of their mean size", "signs": "agree"}, "entropy_at_298_K_J_mol_K": -99.9, "parting": ["C–H 1.09 Å, order 0.95"], "forming": ["Cl–H 3.32 Å, order 0.00"], "other_bonds_between_the_two": ["Al–Cl 2.12 Å, order 1.10"], "charge_on_the_first_reactants_atoms_e": 0.26, "spin_on_them": 0.97}]}], "rates": {"°C": [100, 200, 300, 400], "log10_rate_constant_cm3_per_molecule_and_s": {"ωB97M-V": [-9.3, -9.3, -9.3, -9.4], "PW6B95-D3(BJ)": [-9.3, -9.3, -9.3, -9.3], "PBE0-D3(BJ)": [-9.3, -9.3, -9.2, -9.2], "r²SCAN-D4": [-9.3, -9.3, -9.2, -9.2], "CCSD(T)": [-9.3, -9.3, -9.4, -9.5], "range": [0.0, 0.0, 0.2, 0.3]}, "ωB97M-V_log10_chance_per_collision": [0.0, 0.0, -0.1, -0.2], "ωB97M-V_limited_at_300_°C_by": "the reactants' meeting, so this is only a ceiling, and the need to line up can make the real rate far lower", "ωB97M-V_tunnelling_factor_at_the_highest_saddle": [1.0, 1.0, 1.0, 1.0]}, "doubts": ["Some of these results are doubtful; see the notes after them."], "notes_on_the_results": {"doubts": ["Its highest saddle lies below the free reactants in electronic energy, where transition-state theory overstates the rate. No barrier was sought on the way into the complex before it.", "At 100 °C and 1 bar a complex's free energy in ωB97M-V is 126 kJ/mol under both the free reactants' and the products'. So once collisions have cooled it the pair can be held there, and the products may come far more slowly than this rate, which counts only free reactants."]}, "run_times": ["search over shapes, conformers and spins, with the learned potential OrbMol-v2, 3 runs (2 to 10 atoms): 10 to 25 s each on 4 vCPUs (AMD EPYC).", "ωB97X-D3(BJ) relaxations and vibrations, and single points in four functionals, in PySCF, 4 runs (1 to 10 atoms): 4 to 182 s each on 4 vCPUs (AMD EPYC).", "search for a reaction's path, with the learned potential OrbMol-v2, 2 runs (11 atoms): 216 to 392 s each on 16 vCPUs (AMD EPYC).", "ωB97X-D3(BJ) saddle search and vibrations, and single points in four functionals, in PySCF (11 atoms): 1,070 s on 4 vCPUs (AMD EPYC).", "ωB97X-D3(BJ) relaxation of a complex, its vibrations, and single points in four functionals, in PySCF (11 atoms): 415 s on 4 vCPUs (AMD EPYC).", "CCSD(T) in a triple-zeta basis, and MP2 in that and a quadruple-zeta one, in PySCF, 2 runs (9 to 11 atoms): 284 to 998 s each on 8 vCPUs (AMD EPYC).", "CCSD(T) in a triple-zeta basis, and MP2 in that and a quadruple-zeta one, in PySCF, 3 runs (1 to 10 atoms): 4 to 158 s each on 4 vCPUs (AMD EPYC)."]}